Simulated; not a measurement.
{"material": "Pmmn TaNi₃(010) on R-3m RbTbSe₂(10-14)", "family": "metals on semiconductors and insulators", "design": {"substrate": "RbTbSe2", "film": "TaNi3", "fit": 1}, "method": "One abrupt interface between two stoichiometric slabs in vacuum, at 0 K, with the film strained to the substrate. Indices are on the axes of each space group's standard setting. Each crystal was relaxed beforehand in r²SCAN+rVV10 in VASP. The learned potential PET-MAD ranked its faces and endings, and with D3 chose the arrangement, and but for magnetic metals and some other magnets set the film's thinning and inner displacements and each slab's far face, which DFT holds as they are. r²SCAN+rVV10 in our DFT code (PAW, 480 eV, dipole correction) relaxed up to 6 Å on each side of the interface, and the same atoms of each slab alone, for up to three pairs of endings. The values are those of the pair with the highest work of separation less the cost of its two cuts, which is the potential's less what the bare slabs gain in DFT. Band edges are those of the unstrained bulk crystals in HSE06, plus any spin–orbit shift from r²SCAN in VASP, lined up by the atoms' potentials in each slab's middle, and followed to the interface along any field there.", "check_against_measurements": {"summary": "The barriers were compared with published measurements on 249 pairs, whatever face was measured and with a pair's two barriers related by its measured gap, and were 0.45 eV off for electrons and 0.53 for holes (root mean square), with the largest misses on wide gaps. Their differences between two substrates under one metal beat predicting none, though for electrons only narrowly without the gaps of over 5 eV, but those between two metals on one substrate didn't: they were 0.44 eV off against 0.38, though 70% of those measured at 0.2 eV or more had the right sign. The works were compared with those of 62 pairs, mostly from liquid drops on ceramics or glass and then raised by 28% (the median by which the solid metals' calculated surface energies exceed their liquids' measured surface tensions), and were 0.76 J/m² too high on average, most of all on nitrides, SiC and diamond, and their differences were worse than predicting none (1.04 against 0.54 J/m²). The dipole is unchecked. Where two metals' barriers were calculated to differ by 0.65 eV or more, the measured difference was typically a third of that, so a ranking of metals is the calculation's, and may not hold in real contacts. The 25 electron barriers that were calculated at 0.6 eV or less, with 1.5 eV or more for holes, were 0.5 eV too low on average. About a fifth of the library was added after this comparison: most of its magnets, ordered alloys and semimetals, every crystal of over 24 atoms, and those with Pr, Nd or a noble gas. Eleven electron barriers with those metals, seven of them Cr's, were then 0.77 eV off, or 0.43 without Cr on BN, which was 2.2 eV too low. Three more were stopped unfinished.", "properties": {"electron barrier": {"bar": "missed, with an error in a change of substrate of 0.63 eV, against a bar of 0.40 and 1.31 for predicting no change", "least_change_taken_as_resolved": "0.65 eV"}, "hole barrier": {"bar": "missed, with an error in a change of substrate of 0.80 eV, against a bar of 0.40 and 1.71 for predicting no change", "least_change_taken_as_resolved": "0.8 eV"}}, "failed": {"a barrier's change between two metals on one substrate": "an error of 0.44 eV, against a bar of 0.40 and 0.38 for predicting no change", "work of separation": "an error in a change of 1.04 J/m², against a bar of 0.45 and 0.54 for predicting no change"}}, "known_limit": "Against measurements of liquid metals on crystals with a gap, this method's works of separation did worse than predicting no change. They are those of ideal, clean faces, and can be many times the measured ones, above all on diamond, SiC and nitrides. Where our DFT code holds a lanthanide's 4f shell in the core, it uses pslibrary's PAW files with an added f projector. That projector was set by agreement with VASP, so a repeat in VASP isn't wholly independent.", "warnings": ["The 4f electrons of Tb are held in the core, as for a trivalent atom, by pslibrary's PAW files with an added f projector that was set by agreement with VASP.", "Nothing tests how far the two crystals would react in time, or whether this interface could be grown. Other faces, endings or oxygen contents can give very different values."], "substrate": {"formula": "RbTbSe2", "space_group": "R-3m", "lattice_lengths_A": [4.215, 4.215, 23.7], "face": "(10-14)", "cells_in_the_ending": 1, "outer_planes_before_relaxing": "RbTbSe, Se at 0.4 Å", "on_the_relaxed_bare_face": "each element's outermost atom lies at a depth of 0.0 Å for Rb, 0.0 Å for Se and 0.5 Å for Tb", "hse06_gap_eV": 2.54, "r2scan_rvv10_gap_without_spin_orbit_coupling_eV": 2.22, "spin_orbit_coupling_included": true, "bare_ionisation_energy_eV": 4.83, "bare_electron_affinity_eV": 2.29}, "film": {"formula": "TaNi3", "space_group": "Pmmn", "lattice_lengths_A": [4.198, 5.043, 4.493], "face": "(010)", "cells_in_the_ending": 1, "outer_planes_before_relaxing": "Ni₂, TaNi at 1.3 Å, Ni₂ at 2.5 Å", "on_the_relaxed_bare_face": "each element's outermost atom lies at a depth of 0.0 Å for Ni and 1.1 Å for Ta", "note": "The lattice lengths are the unstrained crystal's, and the bare levels the strained film's.", "bare_work_function_eV": 4.73}, "fit": "2 cells of TaNi₃(010) on 1 of RbTbSe₂(10-14), with [100] along [1-210], in 39.1 Å² and 64 atoms; the film is strained by +3.3% and +0.4% in the plane and −1.0% along its normal", "values": {"electron_barrier_eV": 0.65, "hole_barrier_eV": 1.89, "work_of_separation_J_per_m2": 1.92, "shortest_distance_across_A": 2.33, "interface_dipole_eV": 1.79}, "standard_errors": {}, "definitions": {"electron_barrier_eV": "The substrate's conduction edge less the Fermi level.", "hole_barrier_eV": "The Fermi level less the substrate's valence edge.", "work_of_separation_J_per_m2": "The energy to part the interface into two relaxed slabs, with the film still strained.", "shortest_distance_across_A": "The shortest distance between an atom of the substrate and one of the film.", "interface_dipole_eV": "How far joining raises the film's levels against the substrate's, from where a common vacuum level puts them."}, "search": ["the learned potential PET-MAD, with D3's dispersion, relaxed 48 placings of 3 pairs of endings, and has a work of separation of 1.93 J/m² for this one", "RbTbSe₂ ends, before relaxing and in one cell of its face, in RbTbSe, Se at 0.4 Å", "TaNi₃ ends, before relaxing and in one cell of its face, in Ni₂, TaNi at 1.3 Å, Ni₂ at 2.5 Å", "the potential has no spin, and was given Y in place of Tb"], "other_endings": ["in the same DFT with TaNi₃ ending in TaNi, Ni₂ at 1.3 Å, TaNi at 2.5 Å, which ranks 0.24 J/m² behind: electron barrier 0.61 eV, hole barrier 1.93 eV, dipole +1.01 eV and work of separation 1.68 J/m², with a bare work function of 3.91 eV for TaNi₃ and Ni–Tb nearest across (its joined cell's furthest atom, of Se, moved 0.21 Å)", "in the same DFT with TaNi₃ ending in Ni, TaNi at 1.3 Å, Ni₂ at 2.5 Å (the cut goes through a plane of Ni₂, and leaves it partly filled, with Ni), which ranks 0.36 J/m² behind: electron barrier 0.28 eV, hole barrier 2.26 eV, dipole +1.85 eV and work of separation 1.80 J/m², with a bare work function of 4.42 eV for TaNi₃ and Ni–Se nearest across (its joined cell's furthest atom, of Rb, moved 0.33 Å)"], "bonding": "shortest distance across 2.33 Å (Ni–Se, the film's atom first); contacts within 1.17 times their covalent radii and 0.7 Å of both atoms' shortest: Ni–Se 7.7 per nm² at 2.33–2.52 Å, Ni–Tb 10.2 per nm² at 2.82–3.11 Å, Ta–Se 2.6 per nm² at 2.99 Å, Ni–Rb 5.1 per nm² at 3.15–3.38 Å", "structure": {"cell_A": [[4.215, 0.0, 0.0], [0.0, 9.279, 0.0], [0.0, 0.0, 43.2]], "symbols": "Se Rb Tb Se Se Rb Tb Se Se Rb Tb Se Se Rb Tb Se Se Rb Tb Se Se Rb Tb Se Ta Ni Ni Ni Ta Ni Ni Ni Ta Ni Ni Ni Ta Ni Ni Ni Ta Ni Ni Ni Ta Ni Ni Ni Ta Ni Ni Ni Ta Ni Ni Ni Ta Ni Ni Ni Ta Ni Ni Ni", "substrate_atoms": 24, "positions_from_the_learned_potential_A": [[0.0, 2.42, 7.19], [2.11, 8.93, 7.18], [2.11, 4.23, 7.67], [4.21, 6.23, 7.64], [2.11, 4.3, 10.43], [0.0, 1.59, 10.5], [4.21, 6.3, 10.52], [2.11, 8.23, 10.73], [0.0, 6.2, 13.42], [2.11, 3.53, 13.64], [2.11, 8.17, 13.64], [4.22, 0.87, 13.85], [2.11, 8.12, 16.53], [4.22, 5.45, 16.75], [4.22, 0.81, 16.75], [2.11, 2.78, 16.96], [4.21, 0.74, 19.59], [2.12, 7.29, 19.82], [2.1, 2.7, 19.84], [4.21, 4.63, 20.14], [2.05, 2.46, 22.8], [0.05, 9.12, 22.68], [0.07, 4.48, 23.1], [2.14, 6.53, 23.15], [2.62, 0.94, 35.89], [0.52, 4.15, 36.02], [2.62, 3.32, 34.85], [0.51, 1.91, 34.84], [0.51, 4.25, 33.6], [2.62, 1.15, 33.55], [0.52, 1.9, 32.32], [2.62, 3.34, 32.3], [2.62, 0.99, 31.07], [0.52, 4.1, 31.07], [2.63, 3.35, 29.84], [0.52, 1.91, 29.82], [0.52, 4.26, 28.56], [2.63, 1.16, 28.59], [0.53, 1.91, 27.35], [2.63, 3.35, 27.33], [2.66, 0.95, 26.14], [0.5, 4.12, 26.0], [2.62, 3.22, 24.95], [0.6, 1.89, 24.96], [2.62, 5.58, 35.89], [0.52, 8.79, 36.02], [2.62, 7.96, 34.85], [0.51, 6.55, 34.84], [0.51, 8.89, 33.6], [2.62, 5.79, 33.55], [0.52, 6.54, 32.32], [2.62, 7.98, 32.3], [2.62, 5.63, 31.07], [0.52, 8.74, 31.07], [2.63, 7.98, 29.84], [0.52, 6.54, 29.82], [0.52, 8.9, 28.55], [2.62, 5.79, 28.58], [0.51, 6.54, 27.37], [2.63, 7.99, 27.37], [2.63, 5.59, 26.12], [0.53, 8.77, 26.03], [2.65, 7.86, 25.01], [0.58, 6.51, 24.99]], "relaxed_positions_A": [[0.0, 2.42, 7.19], [2.11, 8.93, 7.18], [2.11, 4.23, 7.67], [4.21, 6.23, 7.64], [2.11, 4.3, 10.43], [0.0, 1.59, 10.5], [4.21, 6.3, 10.52], [2.11, 8.23, 10.73], [0.0, 6.2, 13.42], [2.11, 3.53, 13.64], [2.11, 8.17, 13.64], [4.22, 0.87, 13.85], [2.11, 8.12, 16.53], [4.22, 5.45, 16.75], [4.22, 0.81, 16.75], [2.11, 2.78, 16.96], [4.25, 0.73, 19.58], [2.16, 7.3, 19.85], [2.16, 2.71, 19.85], [4.27, 4.64, 20.17], [2.21, 2.39, 22.76], [0.18, 9.07, 22.67], [0.19, 4.35, 23.14], [2.31, 6.46, 23.25], [2.58, 0.96, 35.89], [0.48, 4.17, 36.03], [2.58, 3.34, 34.86], [0.48, 1.93, 34.85], [0.47, 4.27, 33.61], [2.58, 1.17, 33.56], [0.48, 1.92, 32.33], [2.59, 3.37, 32.31], [2.59, 1.01, 31.07], [0.48, 4.12, 31.08], [2.58, 3.38, 29.83], [0.48, 1.92, 29.83], [0.47, 4.29, 28.55], [2.58, 1.18, 28.6], [0.48, 1.94, 27.39], [2.58, 3.37, 27.35], [2.61, 0.96, 26.16], [0.44, 4.12, 25.99], [2.54, 3.21, 24.95], [0.5, 1.87, 25.0], [2.58, 5.6, 35.89], [0.48, 8.81, 36.03], [2.58, 7.98, 34.86], [0.48, 6.57, 34.85], [0.47, 8.91, 33.61], [2.58, 5.81, 33.56], [0.48, 6.56, 32.33], [2.59, 8.01, 32.31], [2.59, 5.65, 31.07], [0.48, 8.76, 31.08], [2.59, 8.01, 29.84], [0.47, 6.56, 29.82], [0.48, 8.93, 28.56], [2.58, 5.81, 28.59], [0.46, 6.55, 27.36], [2.58, 8.0, 27.39], [2.55, 5.6, 26.1], [0.47, 8.77, 26.03], [2.56, 7.93, 25.04], [0.46, 6.49, 24.95]], "largest_force_eV_per_A": 0.058}, "run_times": ["structure search with the learned potential PET-MAD and D3 (64 atoms): 156 s on 16 vCPUs (AMD EPYC).", "r²SCAN+rVV10 potentials and edges of a bulk crystal in our DFT code (4 atoms): 6 s on 16 vCPUs (AMD EPYC).", "HSE06 band edges of a bulk crystal in our DFT code (4 atoms): 34 s on 16 vCPUs (AMD EPYC).", "r²SCAN+rVV10 relaxation of a slab in our DFT code, 7 runs (24 to 64 atoms): 22 to 428 s each on 16 vCPUs (AMD EPYC, Intel Xeon).", "r²SCAN+rVV10 single point of a slab in our DFT code, 7 runs (24 to 64 atoms): 24 to 227 s each on 16 vCPUs (AMD EPYC, Intel Xeon)."]}